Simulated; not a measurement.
{"reaction": "WCl6 + HCOOH → W(HCOO)Cl5 + HCl", "what": "Protolysis in the gas: the HCOO of HCOOH takes the place of Cl on W, and that leaves with its H.", "abbreviations": {"HCOO": "formate"}, "about": "One reaction of two uncharged molecules in the gas. The first is a precursor for atomic layer or chemical vapour deposition, a fragment of one or the product of its earlier exchanges, and the other a co-reactant, etchant, by-product or radical that it may meet. Such reactions run where doses overlap, and are only analogues of those on a surface. The reaction was listed by rule, so the same pair may react faster in another way, and its molecules may never have been made. Each is taken as a monomer, though some, such as BH3 and many of Al's, dimerise. Formulas show which atoms are joined, and no multiple bonds.", "method": {"program": "PySCF 2.15.1, in Gaussian basis sets with density fitting. Elements beyond Kr have scalar-relativistic core potentials, and lighter ones no relativity.", "search": "The learned potential OrbMol-v2 searched each molecule's shapes, conformers and spins. It sought the path from random guesses with the bonds half made, and by drawing the free molecules together, and followed each saddle down on both sides. Isomers of one complex are taken to interconvert freely.", "structures": "The lowest few forms of each molecule and the lowest path's saddles were relaxed in ωB97X-D3(BJ), in def2-TZVP with def2-SVP on C and H. So were that path's intermediates, and the reactants' complex and the deepest one where the potential binds them by over 34 kJ/mol, in one whole spin. That functional also gave the harmonic vibrations (by finite differences), the dipoles, the Mayer bond orders and the Hirshfeld charges, whose free atoms are spherical, spin-restricted Hartree–Fock ones.", "energies": "Single points on those structures in def2-TZVPD, with no counterpoise correction. ωB97M-V is the main method, and each molecule has the spin that is lowest in it. Open shells are unrestricted, and so is a singlet saddle, pair's complex or molecule with a partly filled d shell, where ωB97X-D3(BJ) finds that lower. Those states were tested for stability only in that functional, from which the others start. The d⁰ molecules of Cr, Ru and Os were tested too, unless a doubt says otherwise, but are taken as open shells only where all four functionals prefer that by 8 kJ/mol or more, since exact exchange favours it. Other singlet molecules are restricted and untested. r²SCAN has no exact exchange, and usually puts barriers too low. Spin–orbit coupling is left out, but for the levels of free O, OH and halogen atoms, which are from separate first-order PBE0 runs in our DFT code.", "CCSD(T)": "On restricted Hartree–Fock orbitals with a frozen core, in def2-TZVPP, plus MP2's change on going to def2-QZVPP. It isn't extrapolated to a complete basis. Transition metals' outer s and p shells, and the d shells of Ga to Br and In to I, are correlated in these valence bases with no counterpoise correction, which overbinds their saddles and complexes (by up to 26 kJ/mol, or 39%, in a few tests in MP2).", "thermal_terms": "Ideal gases at 1 bar, of rigid rotors with unscaled harmonic vibrations, each in one conformer. The entropy of modes under about 100 cm⁻¹ is damped by Grimme's formula. All the methods share these terms.", "rates": "Transition-state theory from the free reactants over each saddle, with Eckart's tunnelling. That is in series with their meeting, as hard spheres 5 Å across, and with the products' parting, by detailed balance with such a meeting (or for a single product, with its falling apart at kT/h). They're forward rates, in the limit of high pressure, with any complex in a steady state. An error of 10 kJ/mol changes one eightfold at 300 °C. The shared entropies' error can be tenfold too, and isn't in the spread."}, "known_errors": ["Against measurements on small molecules, ωB97M-V missed three of our five marks. Its reaction enthalpies are off by 7 kJ/mol on average (8%) in 27 cases with no transition metal, which passed, and by 20 (24%) in 14 with one, which missed. Its 16 rates of abstraction are off threefold on average, which passed. Its 12 other rates are off twentyfold, and their changes between like cases by 106%, which missed. The worst are its only two of transition metals: Ti(NMe2)4 with NH3 is ten million times too slow, for no known reason, and Fe(CO)4 with H2, which changes spin, 20,000 times too fast. Its 20 activation energies are off by 7 kJ/mol (42%), which missed. In that order CCSD(T), which lacks that Ti case, is off by 6%, 16%, elevenfold, eightfold and 21%. Four more cases have no calculated rate. Nearly all the rates are of silanes and germanes, and none is of Mo, W, Ru, Rh or Ir, nor of an exchange between centres, a silylation, an addition to an oxo or a transfer of O.", "In 47 random cases with a rate, most of them small, a separate search from other random starts gave one over ten times higher in 1 (2%), by 300,000 times, and over ten times lower in 2.", "DFT refines only the potential's lowest saddle for a stage, unless that fails. "], "molecules": {"WCl6": {"spin": "singlet", "reacting_bonds": ["W–Cl 2.27 Å, order 1.17"], "charges_e": ["W +0.57"], "dipole_D": 0.01, "symmetry_number": 24}, "HCOOH": {"spin": "singlet", "reacting_bonds": ["H–O 0.97 Å, order 0.95"], "dipole_D": 1.52, "symmetry_number": 1}, "W(HCOO)Cl5": {"spin": "singlet", "reacting_bonds": ["W–O 1.86 Å, order 1.11; summed over that group's 2 donor atoms, 1.15"], "charges_e": ["W +0.63"], "dipole_D": 0.98, "symmetry_number": 1}, "HCl": {"spin": "singlet", "reacting_bonds": ["H–Cl 1.28 Å, order 0.99"], "dipole_D": 1.26, "symmetry_number": 1}}, "reaction_enthalpy_at_298_K_kJ_mol": {"ωB97M-V": 5.8, "PW6B95-D3(BJ)": 13.7, "PBE0-D3(BJ)": 15.5, "r²SCAN-D4": 10.2, "CCSD(T)": 3.7, "range": "11.8 kJ/mol, 121% of their mean size", "signs": "agree"}, "of_which_zero_point_kJ_mol": -13.3, "reaction_entropy_at_298_K_J_mol_K": 8.4, "ωB97M-V_reaction_free_energy_at_1_bar_kJ_mol": {"100 °C": 3.1, "200 °C": 2.7, "300 °C": 2.2, "400 °C": 1.7}, "paths": [{"whole_spin": "singlet", "tries": 192, "path": "The lowest found. A lower one may exist.", "stages": [{"saddle_between": "the reactants' complex and the products' complex, by descents in DFT", "imaginary_mode_cm-1": "159i", "enthalpy_over_the_free_reactants_at_298_K_kJ_mol": {"ωB97M-V": 79.9, "PW6B95-D3(BJ)": 89.5, "PBE0-D3(BJ)": 90.6, "r²SCAN-D4": 87.5, "CCSD(T)": 89.9, "range": "10.7 kJ/mol, 12% of their mean size", "signs": "agree"}, "of_which_zero_point_kJ_mol": -5.7, "entropy_at_298_K_J_mol_K": -163.6, "parting": ["W–Cl 2.94 Å, order 0.41", "H–O 1.48 Å, order 0.20"], "forming": ["W–O 1.98 Å, order 0.76; summed over that group's 2 donor atoms, 0.79", "H–Cl 1.37 Å, order 0.77"], "charge_on_the_first_reactants_atoms_e": -0.01, "structure_Å": "W 0.00 0.00 0.00; Cl 0.29 1.40 -1.82; Cl 1.41 -0.54 1.75; Cl -1.67 -0.30 2.40; Cl 1.73 -1.00 -1.18; Cl -2.17 0.13 -0.68; Cl -0.04 2.01 1.06; O -0.53 -1.90 0.07; C -0.59 -2.96 0.83; H -0.46 -3.90 0.27; O -0.79 -2.96 2.03; H -1.26 -1.61 2.43"}]}], "rates": {"°C": [100, 200, 300, 400], "log10_rate_constant_cm3_per_molecule_and_s": {"ωB97M-V": [-26.1, -23.6, -21.9, -20.7], "PW6B95-D3(BJ)": [-27.5, -24.6, -22.8, -21.4], "PBE0-D3(BJ)": [-27.6, -24.8, -22.9, -21.5], "r²SCAN-D4": [-27.2, -24.4, -22.6, -21.3], "CCSD(T)": [-27.5, -24.7, -22.8, -21.4], "range": [1.5, 1.2, 1.0, 0.8]}, "ωB97M-V_log10_chance_per_collision": [-16.7, -14.2, -12.5, -11.3], "ωB97M-V_limited_at_300_°C_by": "a saddle", "ωB97M-V_tunnelling_factor_at_the_highest_saddle": [1.0, 1.0, 1.0, 1.0]}, "doubts": ["Some of these results are doubtful; see the notes after them."], "notes_on_the_results": {"doubts": ["On the potential the singlet saddle's descent towards the reactants stops in a strained form, about 42 kJ/mol over them. The way between the two wasn't sought, so the barrier may be higher."]}, "run_times": ["search over shapes, conformers and spins, with the learned potential OrbMol-v2, 4 runs (2 to 10 atoms): 10 to 58 s each on 4 vCPUs (AMD EPYC).", "ωB97X-D3(BJ) relaxations and vibrations, and single points in four functionals, in PySCF (7 atoms): 543 s on 8 vCPUs (AMD EPYC).", "ωB97X-D3(BJ) relaxations and vibrations, and single points in four functionals, in PySCF, 2 runs (2 to 5 atoms): 8 to 63 s each on 4 vCPUs (AMD EPYC).", "ωB97X-D3(BJ) relaxations and vibrations, and single points in four functionals, in PySCF (10 atoms): 1,476 s on 16 vCPUs (AMD EPYC).", "search for a reaction's path, with the learned potential OrbMol-v2, 2 runs (12 atoms): 381 to 542 s each on 16 vCPUs (AMD EPYC).", "ωB97X-D3(BJ) saddle search and vibrations, and single points in four functionals, in PySCF (12 atoms): 3,796 s on 16 vCPUs (AMD EPYC).", "CCSD(T) in a triple-zeta basis, and MP2 in that and a quadruple-zeta one, in PySCF, 2 runs (10 to 12 atoms): 3,182 to 5,870 s each on 32 vCPUs (AMD EPYC).", "CCSD(T) in a triple-zeta basis, and MP2 in that and a quadruple-zeta one, in PySCF (7 atoms): 1,409 s on 16 vCPUs (AMD EPYC).", "CCSD(T) in a triple-zeta basis, and MP2 in that and a quadruple-zeta one, in PySCF, 2 runs (2 to 5 atoms): 4 to 26 s each on 4 vCPUs (AMD EPYC)."]}